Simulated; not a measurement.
{"formula": "La2CuAl6Si4", "space_group": "R-3m", "property": "plasma frequency and Fermi velocity", "method": {"name": "r²SCAN", "program": "The DFT code and BoltzTraP2 26.3.1", "known_error": "In our tests on 28 metals, its plasma frequencies missed the measured ones by 13% in the median and were mostly too high, most of all in the magnets Fe and FeSn, at 1.7 and 2.6 times the measured."}, "notes": ["BoltzTraP2 interpolated the bands from 240 irreducible k-points. The sums over the Fermi surface are at 300 K, without spin–orbit coupling. The plasma frequency is Drude's, unscreened. All electrons are taken to have one mean free path λ, which isn't calculated. Correlations that make electrons heavier are left out."], "values": {"plasma_frequency_eV": 3.62, "rms_fermi_velocity_1e5_m_per_s": 6.57, "resistivity_times_mean_free_path_1e-16_ohm_m2": 25.3, "lowest_plasma_frequency_eV": 1.71, "highest_plasma_frequency_eV": 4.27, "resistivity_times_mean_free_path_along_best_axis_1e-16_ohm_m2": 18.4, "resistivity_times_mean_free_path_along_worst_axis_1e-16_ohm_m2": 102}, "structure": {"cell": {"a": 4.166, "c": 52.684}, "sites": [["La", "6c", 0, 0, 0.4321], ["Cu", "3a", 0, 0, 0], ["Al", "6c", 0, 0, 0.0468], ["Al", "6c", 0, 0, 0.1844], ["Al", "6c", 0, 0, 0.32], ["Si", "6c", 0, 0, 0.1361], ["Si", "6c", 0, 0, 0.2709]], "relaxed_in": "r²SCAN", "starting_structure": "a guess, made by putting other elements into another crystal's structure, and relaxing or resizing it with learned potentials"}, "ground_state": {"method": "r²SCAN", "program": "dft", "energy_above_hull_meV_per_atom": 3, "magnetic_order": "none"}, "notes_on_the_results": {"notes": ["The plasma frequency is 4.27 eV in the ab plane and 1.71 along c, with a root mean square of 3.62. On their own k-mesh, these sums have 0.24 states per eV and atom at the Fermi level.", "The resistivity times λ is 18.4 × 10⁻¹⁶ Ω m² in the ab plane and 102 along c, with a harmonic mean of 25.3."]}, "run_times": {"this_property": ["r²SCAN single point with band energies, 5 runs (13 atoms, 200 k-points): from 7 s (bands at 40 k-points) to 18 s (bands at 240 k-points) on 16 vCPUs (AMD EPYC), summing to 64 s.", "BoltzTraP2, band interpolation and Boltzmann transport, 3 runs (13 atoms): from 4 s (6 bands, 40 irreducible k-points) to 5 s (6 bands, 240 irreducible k-points) on 4 vCPUs (AMD EPYC), summing to 14 s.", "Together these used 18 vCPU-minutes."]}}